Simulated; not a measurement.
{"series": "Zr in place of Cu at the dislocations of Cu", "what_changes": "the dislocation", "about": "These values are gathered from the members' own records, and the series may have further members that aren't given here. A pair of members is compared in the methods that have both. The methods disagree on it if two put it in opposite orders, each by more than any stated margin, and it's otherwise too close to tell if one is within that margin. Signs are counted likewise. A percentage is null where the mean size is within the margin. Agreement between methods doesn't show that they're right.", "quantities": [{"quantity": "the binding energy at the best place found, in eV (positive for attraction)", "methods_and_checks": ["Plane-wave PAW DFT, on periodic arrays of dislocations 1 to 4 nm apart. PBEsol relaxed the structures, or RPBE those of Fe, Co and Ni, and the other methods are single points. This kind of calculation narrowly missed its check against measurements. r²SCAN gave 9 of 13 bindings within a factor of 1.5 (median error 18%), while H in Al, N in Fe, O in Ta and Ag in Al were 36 to 70% too weak. Differences between like cases had 13 of 16 signs right, but a median error of 53%, where 50% was allowed. That covers only the hosts Al, Fe, Ni, Cu, Ag, Ta and W."], "members": [{"member": "1/2⟨110⟩ 60° dislocation"}, {"member": "1/2⟨110⟩ edge dislocation", "r²SCAN": 0.6}]}]}